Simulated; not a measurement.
{"formula": "AcAsO3", "space_group": "P2_1/m", "property": "orbital make-up of the electronic states", "method": {"name": "r²SCAN, with Löwdin's projections of the states", "program": "our DFT code", "known_error": "In our tests on 61 crystals, our DFT code and VASP agreed within 0.05 eV on a centre and 1 point on a share nine times in ten, but another choice of orbitals often changes a share by 10 to 60% of itself, and typically moves a centre by 0.1 eV, or by 0.3 for an early metal's d and 0.7 for a metal's p."}, "notes": ["Our DFT code projects the states on free atoms' orbitals, made orthogonal by Löwdin's method, and our own script averages over energy, so counts and shares are approximate.", "A shell's centre is the mean energy of the middle 80% of its filled states, over all its element's atoms, and its marks are the means around their 10% and 90% points. Its count includes its share of the bonds, so a formally empty shell has one too.", "What a shell has below the lowest energy that is counted, as in the 2s bands of N, O and F, is left out, so its count can be short.", "Energies are from the valence-band top, and states are counted down to −12 eV, or −17 for As 4s. A shell may have gaps between its marks, so its centre is a mean and needn't be a level. Weight in a distant band can pull a mark far out, and the centre too.", "The shares of the highest filled and the lowest empty state are means over any states that are degenerate with them. Those within 0.3 eV can differ, since a flatter band nearby can outweigh that state.", "The rest of the states lies in shells that aren't named, such as most elements' outer s, or in no orbital, as between the atoms. Most metals' empty p shells aren't projected on, so their neighbours' counts and shares take in part of that weight.", "The d shell of Ac is wide enough to take in part of the neighbours' states, so its weight in the filled states can be too high.", "The f shell of Ac is empty in the free atom, so its count is mixed in from other states, and its weight in the filled states depends much on the projection.", "r²SCAN puts the empty f levels of Ac too low, so their share of the lowest empty states can be too high.", "The values leave out spin–orbit coupling.", "The remaining notes are on the crystal's structure and ground state.", "The gap in r²SCAN is typically 20 to 30% too narrow, by our tests."], "values": {"filled_shells": {"Ac 6d": {"electrons_per_atom": 1.1, "centre_eV": -3.37, "lower_mark_eV": -6.1, "upper_mark_eV": -1.2}, "Ac 5f": {"electrons_per_atom": 0.4, "centre_eV": -2.95, "lower_mark_eV": -6.8, "upper_mark_eV": -1.1}, "As 4s": {"electrons_per_atom": 1.1, "centre_eV": -7.39, "lower_mark_eV": -9.8, "upper_mark_eV": -0.6}, "As 4p": {"electrons_per_atom": 1.7, "centre_eV": -4.01, "lower_mark_eV": -5.5, "upper_mark_eV": -0.6}, "O 2p": {"electrons_per_atom": 4.8, "centre_eV": -2.91, "lower_mark_eV": -5.7, "upper_mark_eV": -1.3}}, "shares_within_0.3_eV_of_the_valence_band_top_percent": {"O 2p": 57, "As 4p": 21, "As 4s": 12, "Ac 6d": 5, "Ac 5f": 2, "the rest": 4}, "shares_within_0.3_eV_of_the_conduction_band_bottom_percent": {"As 4p": 42, "O 2p": 22, "Ac 6d": 15, "Ac 5f": 5, "the rest": 16}, "shares_of_the_highest_filled_state_percent": {"O 2p": 64, "As 4p": 18, "As 4s": 11, "Ac 6d": 3, "Ac 5f": 1, "the rest": 3}, "shares_of_the_lowest_empty_state_percent": {"As 4p": 42, "Ac 6d": 19, "O 2p": 18, "Ac 5f": 4, "the rest": 17}}, "structure": {"cell": {"a": 4.56, "b": 5.417, "c": 6.462, "beta": 106.22}, "sites": [["Ac", "2e", 0.1617, 0.25, 0.2929], ["As", "2e", 0.425, 0.25, 0.8484], ["O", "2e", 0.8212, 0.25, 0.8759], ["O", "4f", 0.3111, 0.0061, 0.6608]], "relaxed_in": "r²SCAN", "starting_structure": "a guess, made by putting other elements into another crystal's structure, and relaxing or resizing it with learned potentials"}, "ground_state": {"method": "r²SCAN", "program": "our DFT code", "energy_above_hull_meV_per_atom": 0, "magnetic_order": "none"}, "run_times": {"this_property": ["Our DFT code, r²SCAN single point with density of states (10 atoms, 120 k-points, 1,170-point k-mesh for the density of states): 45 s on 16 vCPUs (Intel Xeon)."]}}